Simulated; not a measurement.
{"formula": "Ca2MnRh3", "space_group": "R-3m", "property": "magnetic ground state among collinear orders", "method": {"name": "r²SCAN", "program": "dft", "known_error": "On metals of V to Ni other than oxides and halides in our tests, it told rightly whether a magnet has a net moment or is an antiferromagnet in 82 of 96, made strong magnets' net moments 14% too large on average, and gave moments to 13 of 22 that have no magnetic order. Its competing phases and elements may have used any of our builds. Put on one zero, their energies agreed within 0.13 meV per atom in nine of ten, but about one magnetic run in fifty ended in another state."}, "notes": ["The moments are spins alone, and a site's is that within a sphere whose radius is about 0.4 of its atom's shortest bond.", "Plain r²SCAN's moments in the antiferromagnetic metals that we tested were about right where the measured ones are large, but 1 to 2 μB too high where those are about 2 μB or less. Plain r²SCAN also gives moments, small or large, to many metals that have no magnetic order."], "caution": "Some of these results are doubtful; see the notes after them.", "values": {"magnetic_order": "antiferromagnetic", "kind_of_order_is_decided_in_this_method": true, "net_moment_μB_per_formula_unit": 0.0, "site_moments_μB": {"Mn": [3.78, -3.78], "Rh": [0.1, -0.1, 0.0]}, "list_of_orders": [{"order": "the ground state's order (spins opposed in 2/3 of the Mn–Mn pairs at 5.19 Å)", "energy_meV_per_magnetic_atom": -95}, {"order": "spins opposed in all of the Mn–Mn pairs at 5.19 Å", "energy_meV_per_magnetic_atom": -92}, {"order": "spins opposed in 1/3 of the Mn–Mn pairs at 5.19 Å", "energy_meV_per_magnetic_atom": -72}, {"order": "parallel spins", "energy_meV_per_magnetic_atom": 0}]}, "structure": {"cell": {"a": 5.493, "c": 12.325}, "sites": [["Ca", "6c", 0, 0, 0.3749], ["Mn", "3a", 0, 0, 0], ["Rh", "9d", 0.5, 0, 0.5]], "relaxed_in": "r²SCAN", "starting_structure": "a guess, made by putting other elements into another crystal's structure, and relaxing or resizing it with learned potentials"}, "ground_state": {"method": "r²SCAN", "program": "dft", "energy_above_hull_meV_per_atom": 0}, "notes_on_the_results": {"notes": ["By their coarse meshes of k-points, the list's energies can be several meV off.", "Spins are opposed in 2/3 of the Mn–Mn pairs at 5.19 Å and in 2/3 at 5.49 Å. The spins form alternating (012) layers, 3.8 Å apart.", "This is the lowest state found from four collinear starts. The list's distances and energies, per Mn, are from rougher runs with fewer k-points, on the structure relaxed from parallel spins. With the two compared states relaxed and with the full k-points, this state lies 95 meV per Mn below parallel spins."]}}